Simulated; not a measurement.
{"formula": "TiP2S8", "space_group": "P-4n2", "property": "effective masses", "method": {"name": "r²SCAN+rVV10 without spin–orbit coupling or phonons, as the bare bands' conductivity masses, averaged over each edge's carriers at 300 K", "program": "The DFT code and BoltzTraP2 26.3.1"}, "notes": ["A carrier's mass is the harmonic mean over directions.", "The distance to the next band is the least at one k-point, among the states within 0.1 eV of the edge.", "Values are capped at 50 mₑ. A heavier mass is only rough, and the interpolation's noise can make it far too light.", "The remaining notes are on the crystal's structure and ground state.", "The gap in r²SCAN+rVV10 is typically 20 to 30% too narrow, by our tests."], "caution": "Some of these results are doubtful; see the notes after them.", "structure": {"cell": {"a": 12.166, "c": 7.138}, "sites": [["Ti", "4f", 0.0921, 0.4079, 0.25], ["P", "8i", 0.0735, 0.1726, 0.0767], ["S", "8i", 0.0089, 0.7779, 0.3008], ["S", "8i", 0.0217, 0.8548, 0.834], ["S", "8i", 0.0578, 0.5599, 0.4803], ["S", "8i", 0.1835, 0.2861, 0.003]], "relaxed_in": "r²SCAN+rVV10", "starting_structure": "a guess, made by putting other elements into another crystal's structure, and relaxing or resizing it with learned potentials"}, "values": {"electron_mass_mₑ": 3.1, "electron_masses_by_direction_mₑ": {"in the ab plane": 12, "along c": 1.2}, "electron_density_of_states_mass_mₑ": 3.9, "effective_density_of_conduction_states_at_300_K_per_cm3": 2e+20, "conduction_bottom_at": "Γ", "distance_to_the_next_conduction_band_eV": 0.0, "hole_mass_mₑ": 2.6, "hole_masses_by_direction_mₑ": {"in the ab plane": "over 50", "along c": 0.89}, "hole_density_of_states_mass_mₑ": 7.4, "effective_density_of_valence_states_at_300_K_per_cm3": 5.1e+20, "valence_top_at": "Γ", "distance_to_the_next_valence_band_eV": 0.0}, "ground_state": {"method": "r²SCAN+rVV10", "program": "dft", "energy_above_hull_meV_per_atom": 0, "magnetic_order": "none"}, "notes_on_the_results": {"notes": ["Holes, whose edge lies at Γ: 250 mₑ in the ab plane and 0.89 along c, with a harmonic mean of 2.65. Their density-of-states mass, with all bands and valleys, is 7.44 mₑ. Two bands meet at the edge, to within 5 meV.", "The gap of these bands, 1.16 eV, is well under HSE06's with spin–orbit coupling, 2.00, so their edges may be other states than the real ones, or have other shapes."], "on_the_method": {"known_error": "We have no test on bands as narrow as its electrons', whose masses depend strongly on the functional, and whose real carriers often hop as small polarons."}}, "run_times": {"this_property": ["r²SCAN+rVV10 single point with band energies, 5 runs (44 atoms, 8 k-points): from 18 s (bands at 12 k-points) to 3.4 min (bands at 320 k-points) on 16 vCPUs (AMD EPYC), summing to 8.9 min.", "r²SCAN+rVV10 single point with band energies (44 atoms, 8 k-points, bands at 1 k-point): 26 s on 4 vCPUs (AMD EPYC).", "BoltzTraP2, band interpolation and Boltzmann transport (44 atoms, 10 bands, 131 irreducible k-points): 3 s on 4 vCPUs (Intel Xeon).", "Together these used 2.4 vCPU-hours."]}}